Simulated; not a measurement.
{"series": "Crystals of Cu and P", "what_changes": "the composition, and with it the structure", "about": "These values are gathered from the members' own records, and the series may have further members that aren't given here. A pair of members is compared in the methods that have both. The methods disagree on it if two put it in opposite orders, each by more than any stated margin, and it's otherwise too close to tell if one is within that margin. Signs are counted likewise. A percentage is null where the mean size is within the margin. Agreement between methods doesn't show that they're right.", "quantities": [{"quantity": "the static energy of formation from the elements, in eV an atom", "methods_and_checks": ["Plane-wave PAW DFT, with no Hubbard U or spin–orbit coupling. rev-vdW-DF2 made the structures, and the other functionals are single points on those. Each energy had a search for lower electronic states, and is extrapolated to no smearing. optB88-vdW is close kin to rev-vdW-DF2, so their agreement shows little, and RPBE has no dispersion, which leaves layered and molecular crystals strained or unbound. P is counted from black phosphorus. This sort of solid hasn't been checked against measurements here."], "members": [{"member": "Cu3P in P6_3cm (185)", "rev-vdW-DF2": -0.014, "r²SCAN+rVV10": -0.05, "optB88-vdW": 0.012, "RPBE": -0.032}, {"member": "CuP2 in P2_1/c (14)", "rev-vdW-DF2": -0.13, "r²SCAN+rVV10": -0.172, "optB88-vdW": -0.125, "RPBE": -0.138}, {"member": "Cu2P7 in C2/m (12)", "rev-vdW-DF2": -0.115, "r²SCAN+rVV10": -0.152, "optB88-vdW": -0.116, "RPBE": -0.139}, {"member": "CuP10 in P-1 (2)", "rev-vdW-DF2": -0.053, "r²SCAN+rVV10": -0.071, "optB88-vdW": -0.057, "RPBE": -0.095}], "agreement": {"margin": 0.01, "all methods": {"on_each_member's_sign": {"agree": 3, "disagree": 1}, "on_each_pair's_order": {"agree": 5, "disagree": 0, "too_close_to_tell": 1}}, "r²SCAN+rVV10 against rev-vdW-DF2": {"on_each_member's_sign": {"agree": 4, "disagree": 0}, "on_each_pair's_order": {"agree": 6, "disagree": 0}, "mean_difference": -0.0332, "mean_absolute_difference_as_percent_of_the_mean_size": 42.6, "mean_absolute_difference_in_changes_between_members_as_percent_of_their_mean_size": 17.8}, "optB88-vdW against rev-vdW-DF2": {"on_each_member's_sign": {"agree": 3, "disagree": 1}, "on_each_pair's_order": {"agree": 5, "disagree": 0, "too_close_to_tell": 1}, "mean_difference": 0.0065, "mean_absolute_difference_as_percent_of_the_mean_size": 11.5, "mean_absolute_difference_in_changes_between_members_as_percent_of_their_mean_size": 23.4}, "RPBE against rev-vdW-DF2": {"on_each_member's_sign": {"agree": 4, "disagree": 0}, "on_each_pair's_order": {"agree": 5, "disagree": 0, "too_close_to_tell": 1}, "mean_difference": -0.023, "mean_absolute_difference_as_percent_of_the_mean_size": 29.5, "mean_absolute_difference_in_changes_between_members_as_percent_of_their_mean_size": 26.3}}}]}